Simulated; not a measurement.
{"series": "Wet etching by OH⁻, with 3 further water molecules: B⁻–F, with OH or F on the centre", "what_changes": "the number of F groups on the centre", "about": "These values are gathered from the members' own records, and the series may have further members that aren't given here. A pair of members is compared in the methods that have both. The methods disagree on it if two put it in opposite orders, each by more than any stated margin, and it's otherwise too close to tell if one is within that margin. Signs are counted likewise. A percentage is null where the mean size is within the margin. Agreement between methods doesn't show that they're right.", "quantities": [{"quantity": "the free-energy barrier at 25 °C, in kJ/mol, as the largest rise from the separate reactants, their complex or an intermediate", "methods_and_checks": ["Each cluster is a free molecule, whose name gives the bond that breaks after a dash, or as atoms 1 and 2 of its SMILES, and one step's rate isn't a film's etch rate. The functionals' values are def2-TZVPD single points by PySCF 2.15.1, in SMD water unless another continuum is named, on B3LYP-D4's structures, which a learned potential proposed, and with B3LYP-D4's vibrations. Any CCSD(T) is Psi4 1.11's DLPNO, with MP2's correction to the basis limit and ωB97M-V's solvation. The separate reactants are the cluster alone, and the etchant with its waters, each at 1 mol/L but for water, which is pure. Every method's barrier is along the path whose top is the lowest found by ωB97M-V, though it may start from a minimum beside that path, and every method's highest free energy is on that same path, which needn't be the lowest by the other methods. These calculations missed their check against measurements. ωB97M-V's barriers are 13 kJ/mol (17%) off on average for molecules in water, and order 49 of 53 clearly different pairs rightly, but its differences are about as far off as the measured ones are large. Against films' etch rates it's 27 kJ/mol (30%) off for Si, Ge and their compounds, and 44 (54%) too low for metals' oxides. It orders only 24 of 35 clear pairs of films rightly, and wrongly makes nitride faster than silica in dilute HF, and Ge slower than Si in H₂O₂.", "Water's own path also runs in such a bath, so a barrier above water's doesn't mean that this etchant slows the step."], "members": [{"member": "[B(OH)₃–F]⁻", "note": "Dissociative. Its record lists a doubt.", "ωB97M-V": 58.6, "PBE0-D3(BJ)": 56.2, "r²SCAN-D4": 49.9, "LC-ωPBE-D3(BJ)": 66.2, "CCSD(T)": 66.2, "ωB97M-V in C-PCM": 53.0}, {"member": "[B(OH)₂F–F]⁻", "note": "Dissociative. Its record lists a doubt.", "ωB97M-V": 77.0, "PBE0-D3(BJ)": 75.1, "r²SCAN-D4": 64.3, "LC-ωPBE-D3(BJ)": 86.3, "CCSD(T)": 84.5, "ωB97M-V in C-PCM": 72.8}, {"member": "[B(OH)F₂–F]⁻", "note": "Dissociative. Its record lists a doubt.", "ωB97M-V": 83.4, "PBE0-D3(BJ)": 86.1, "r²SCAN-D4": 76.6, "LC-ωPBE-D3(BJ)": 93.0, "CCSD(T)": 91.3, "ωB97M-V in C-PCM": 88.0}, {"member": "[BF₃–F]⁻", "note": "Direct. Its record lists a doubt.", "ωB97M-V": 189.2, "PBE0-D3(BJ)": 199.0, "r²SCAN-D4": 182.4, "LC-ωPBE-D3(BJ)": 204.8, "CCSD(T)": 198.1, "ωB97M-V in C-PCM": 198.0}], "agreement": {"margin": 4.0, "all methods": {"on_each_member's_sign": {"agree": 4, "disagree": 0}, "on_each_pair's_order": {"agree": 6, "disagree": 0}}, "PBE0-D3(BJ) against ωB97M-V": {"on_each_member's_sign": {"agree": 4, "disagree": 0}, "on_each_pair's_order": {"agree": 6, "disagree": 0}, "mean_difference": 2.05, "mean_absolute_difference_as_percent_of_the_mean_size": 4.1, "mean_absolute_difference_in_changes_between_members_as_percent_of_their_mean_size": 10.3}, "r²SCAN-D4 against ωB97M-V": {"on_each_member's_sign": {"agree": 4, "disagree": 0}, "on_each_pair's_order": {"agree": 6, "disagree": 0}, "mean_difference": -8.75, "mean_absolute_difference_as_percent_of_the_mean_size": 8.6, "mean_absolute_difference_in_changes_between_members_as_percent_of_their_mean_size": 4.9}, "LC-ωPBE-D3(BJ) against ωB97M-V": {"on_each_member's_sign": {"agree": 4, "disagree": 0}, "on_each_pair's_order": {"agree": 6, "disagree": 0}, "mean_difference": 10.5, "mean_absolute_difference_as_percent_of_the_mean_size": 10.3, "mean_absolute_difference_in_changes_between_members_as_percent_of_their_mean_size": 6.1}, "CCSD(T) against ωB97M-V": {"on_each_member's_sign": {"agree": 4, "disagree": 0}, "on_each_pair's_order": {"agree": 6, "disagree": 0}, "mean_difference": 7.97, "mean_absolute_difference_as_percent_of_the_mean_size": 7.8, "mean_absolute_difference_in_changes_between_members_as_percent_of_their_mean_size": 1.1}, "ωB97M-V in C-PCM against ωB97M-V": {"on_each_member's_sign": {"agree": 4, "disagree": 0}, "on_each_pair's_order": {"agree": 6, "disagree": 0}, "mean_difference": 0.9, "mean_absolute_difference_as_percent_of_the_mean_size": 5.7, "mean_absolute_difference_in_changes_between_members_as_percent_of_their_mean_size": 13.1}}}, {"quantity": "the path's highest free energy above the separate reactants at 25 °C, in kJ/mol", "methods_and_checks": ["Each cluster is a free molecule, whose name gives the bond that breaks after a dash, or as atoms 1 and 2 of its SMILES, and one step's rate isn't a film's etch rate. The functionals' values are def2-TZVPD single points by PySCF 2.15.1, in SMD water unless another continuum is named, on B3LYP-D4's structures, which a learned potential proposed, and with B3LYP-D4's vibrations. Any CCSD(T) is Psi4 1.11's DLPNO, with MP2's correction to the basis limit and ωB97M-V's solvation. The separate reactants are the cluster alone, and the etchant with its waters, each at 1 mol/L but for water, which is pure. Every method's barrier is along the path whose top is the lowest found by ωB97M-V, though it may start from a minimum beside that path, and every method's highest free energy is on that same path, which needn't be the lowest by the other methods. These calculations missed their check against measurements. ωB97M-V's barriers are 13 kJ/mol (17%) off on average for molecules in water, and order 49 of 53 clearly different pairs rightly, but its differences are about as far off as the measured ones are large. Against films' etch rates it's 27 kJ/mol (30%) off for Si, Ge and their compounds, and 44 (54%) too low for metals' oxides. It orders only 24 of 35 clear pairs of films rightly, and wrongly makes nitride faster than silica in dilute HF, and Ge slower than Si in H₂O₂.", "Water's own path also runs in such a bath, so a barrier above water's doesn't mean that this etchant slows the step."], "members": [{"member": "[B(OH)₃–F]⁻", "ωB97M-V": 58.6, "PBE0-D3(BJ)": 56.2, "r²SCAN-D4": 45.7, "LC-ωPBE-D3(BJ)": 66.2, "CCSD(T)": 66.2, "ωB97M-V in C-PCM": 51.9}, {"member": "[B(OH)₂F–F]⁻", "ωB97M-V": 77.0, "PBE0-D3(BJ)": 75.1, "r²SCAN-D4": 64.3, "LC-ωPBE-D3(BJ)": 86.3, "CCSD(T)": 84.5, "ωB97M-V in C-PCM": 72.8}, {"member": "[B(OH)F₂–F]⁻", "ωB97M-V": 83.4, "PBE0-D3(BJ)": 86.1, "r²SCAN-D4": 76.6, "LC-ωPBE-D3(BJ)": 93.0, "CCSD(T)": 91.3, "ωB97M-V in C-PCM": 88.0}, {"member": "[BF₃–F]⁻", "ωB97M-V": 189.2, "PBE0-D3(BJ)": 199.0, "r²SCAN-D4": 182.4, "LC-ωPBE-D3(BJ)": 204.8, "CCSD(T)": 198.1, "ωB97M-V in C-PCM": 198.0}], "agreement": {"margin": 4.0, "all methods": {"on_each_member's_sign": {"agree": 4, "disagree": 0}, "on_each_pair's_order": {"agree": 6, "disagree": 0}}, "PBE0-D3(BJ) against ωB97M-V": {"on_each_member's_sign": {"agree": 4, "disagree": 0}, "on_each_pair's_order": {"agree": 6, "disagree": 0}, "mean_difference": 2.05, "mean_absolute_difference_as_percent_of_the_mean_size": 4.1, "mean_absolute_difference_in_changes_between_members_as_percent_of_their_mean_size": 10.3}, "r²SCAN-D4 against ωB97M-V": {"on_each_member's_sign": {"agree": 4, "disagree": 0}, "on_each_pair's_order": {"agree": 6, "disagree": 0}, "mean_difference": -9.8, "mean_absolute_difference_as_percent_of_the_mean_size": 9.6, "mean_absolute_difference_in_changes_between_members_as_percent_of_their_mean_size": 6.1}, "LC-ωPBE-D3(BJ) against ωB97M-V": {"on_each_member's_sign": {"agree": 4, "disagree": 0}, "on_each_pair's_order": {"agree": 6, "disagree": 0}, "mean_difference": 10.5, "mean_absolute_difference_as_percent_of_the_mean_size": 10.3, "mean_absolute_difference_in_changes_between_members_as_percent_of_their_mean_size": 6.1}, "CCSD(T) against ωB97M-V": {"on_each_member's_sign": {"agree": 4, "disagree": 0}, "on_each_pair's_order": {"agree": 6, "disagree": 0}, "mean_difference": 7.97, "mean_absolute_difference_as_percent_of_the_mean_size": 7.8, "mean_absolute_difference_in_changes_between_members_as_percent_of_their_mean_size": 1.1}, "ωB97M-V in C-PCM against ωB97M-V": {"on_each_member's_sign": {"agree": 4, "disagree": 0}, "on_each_pair's_order": {"agree": 6, "disagree": 0}, "mean_difference": 0.625, "mean_absolute_difference_as_percent_of_the_mean_size": 6.0, "mean_absolute_difference_in_changes_between_members_as_percent_of_their_mean_size": 13.9}}}]}